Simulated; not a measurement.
{"formula": "VMn4Co10Ge5", "space_group": "R-3m", "property": "magnetic ground state among collinear orders", "method": {"name": "r²SCAN", "program": "dft", "known_error": "On metals of V to Ni other than oxides and halides in our tests, it told rightly whether a magnet has a net moment or is an antiferromagnet in 82 of 96, made strong magnets' net moments 14% too large on average, and gave moments to 13 of 22 that have no magnetic order. Its competing phases and elements may have used any of our builds. Put on one zero, their energies agreed within 0.13 meV per atom in nine of ten, but about one magnetic run in fifty ended in another state."}, "notes": ["The moments are spins alone, and a site's is that within a sphere whose radius is about 0.4 of its atom's shortest bond.", "A label such as Mn1 counts that element's sites, in the structure's order.", "The polarisation is averaged over about 0.1 eV.", "Moments that are too large can reverse the polarisation's sign, as they do in iron.", "In our tests r²SCAN made most magnetic metals' net moments too large, a few by over half. A weak moment can be several times too large, and even a large one may not be real."], "caution": "Some of these results are doubtful; see the notes after them.", "structure": {"cell": {"a": 4.031, "c": 49.3}, "sites": [["V", "3a", 0, 0, 0], ["Mn", "6c", 0, 0, 0.1999], ["Mn", "6c", 0, 0, 0.4002], ["Co", "6c", 0, 0, 0.0491], ["Co", "6c", 0, 0, 0.15], ["Co", "6c", 0, 0, 0.2501], ["Co", "6c", 0, 0, 0.3492], ["Co", "6c", 0, 0, 0.4499], ["Ge", "3b", 0, 0, 0.5], ["Ge", "6c", 0, 0, 0.1004], ["Ge", "6c", 0, 0, 0.2993]], "relaxed_in": "r²SCAN", "starting_structure": "a guess, made by putting other elements into another crystal's structure, and relaxing or resizing it with learned potentials"}, "values": {"magnetic_order": "ferromagnetic", "kind_of_order_is_decided_in_this_method": true, "net_moment_μB_per_formula_unit": 23.01, "magnetisation_T": 1.16, "site_moments_μB": {"V": 0.11, "Mn1": 3.21, "Mn2": 3.27, "Co1": 1.09, "Co2": 1.06, "Co3": 1.17, "Co4": 1.09, "Co5": 1.05, "Ge1": -0.05, "Ge2": -0.04}, "spin_polarisation_at_fermi_level_percent": 95, "list_of_orders": [{"order": "parallel spins", "energy_meV_per_magnetic_atom": 0}, {"order": "spins opposed in none of the Co5–Mn2 pairs at 2.45 Å, none of the Co2–Mn1 pairs at 2.47 Å, none of the Co4–Mn2 pairs at 2.51 Å and all of the Co4–Co4 pairs at 2.81 Å", "energy_meV_per_magnetic_atom": 13.7}, {"order": "spins opposed in none of the Co5–Mn2 pairs at 2.45 Å, 1/4 of the Co2–Mn1 pairs at 2.47 Å, none of the Co4–Mn2 pairs at 2.51 Å and none of the Co4–Co4 pairs at 2.81 Å", "energy_meV_per_magnetic_atom": 37}, {"order": "spins opposed in all of the Co5–Mn2 pairs at 2.45 Å, none of the Co2–Mn1 pairs at 2.47 Å, none of the Co4–Mn2 pairs at 2.51 Å and none of the Co4–Co4 pairs at 2.81 Å", "energy_meV_per_magnetic_atom": 76}]}, "ground_state": {"method": "r²SCAN", "program": "dft", "energy_above_hull_meV_per_atom": 0}, "notes_on_the_results": {"notes": ["By their coarse meshes of k-points, the list's energies can be several meV off.", "This is the lowest state found from 45 collinear starts. The list's distances and energies, per Mn or Co atom, are from rougher runs with fewer k-points, on the structure relaxed from parallel spins. With the two compared states relaxed and with the full k-points, the best other state lies 10.4 meV per Mn or Co atom higher. The list leaves out further states, from +54 up.", "The minority spin has a gap of 0.71 eV, with the Fermi level within 0.05 eV of its lower edge."]}}